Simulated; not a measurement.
{"series": "The Σ25 (534)[11-2] symmetric tilt boundary in CsCl type crystals", "what_changes": "the crystal", "about": "These values are gathered from the members' own records, and the series may have further members that aren't given here. A pair of members is compared in the methods that have both. The methods disagree on it if two put it in opposite orders, each by more than any stated margin, and it's otherwise too close to tell if one is within that margin. Signs are counted likewise. A percentage is null where the mean size is within the margin. Agreement between methods doesn't show that they're right.", "quantities": [{"quantity": "the boundary's energy, in J/m²", "methods_and_checks": [{"for": ["CoAl"], "about": "DFT at 0 K in the DFT code, on the lowest form that a search with potentials found, but for any that was set aside. The boundary has the crystal's own composition. The parted faces keep the boundary's repeat, with no larger reconstruction, and may keep part of the boundary. A larger repeat or a further search may find a weaker cut. Our energies of conducting compounds' boundaries have no lab check, as we found no usable measurement."}, {"for": ["IrAl", "NiAl", "RhAl", "RuAl"], "about": "DFT at 0 K in the DFT code, on the lowest form that a search with potentials found, but for any that was set aside. r²SCAN relaxed it, and PBEsol and RPBE are single points, scaled to their own bulk volumes. The boundary has the crystal's own composition. The parted faces keep the boundary's repeat, with no larger reconstruction, and may keep part of the boundary. A larger repeat or a further search may find a weaker cut. Our energies of conducting compounds' boundaries have no lab check, as we found no usable measurement."}], "members": [{"member": "CoAl"}, {"member": "IrAl", "r²SCAN": 1.618, "PBEsol": 1.554, "RPBE": 1.37}, {"member": "NiAl", "note": "With all its atoms free, the cleaved cell's thin grains or its second boundary changed, and r²SCAN's work of separation was 3.40 J/m². So the half of it around that boundary was held, which can leave the work a few per cent high. ", "r²SCAN": 1.181, "PBEsol": 1.086, "RPBE": 0.972}, {"member": "RhAl", "r²SCAN": 1.637, "PBEsol": 1.585, "RPBE": 1.381}, {"member": "RuAl", "r²SCAN": 1.385, "PBEsol": 1.372, "RPBE": 1.233}]}, {"quantity": "the work of separation, in J/m²", "methods_and_checks": [{"for": ["CoAl"], "about": "DFT at 0 K in the DFT code, on the lowest form that a search with potentials found, but for any that was set aside. The boundary has the crystal's own composition. The parted faces keep the boundary's repeat, with no larger reconstruction, and may keep part of the boundary. A larger repeat or a further search may find a weaker cut. Our energies of conducting compounds' boundaries have no lab check, as we found no usable measurement."}, {"for": ["IrAl", "NiAl", "RhAl", "RuAl"], "about": "DFT at 0 K in the DFT code, on the lowest form that a search with potentials found, but for any that was set aside. r²SCAN relaxed it, and PBEsol and RPBE are single points, scaled to their own bulk volumes. The boundary has the crystal's own composition. The parted faces keep the boundary's repeat, with no larger reconstruction, and may keep part of the boundary. A larger repeat or a further search may find a weaker cut. Our energies of conducting compounds' boundaries have no lab check, as we found no usable measurement."}], "members": [{"member": "CoAl"}, {"member": "IrAl", "r²SCAN": 3.43, "PBEsol": 3.62, "RPBE": 2.8}, {"member": "NiAl", "note": "With all its atoms free, the cleaved cell's thin grains or its second boundary changed, and r²SCAN's work of separation was 3.40 J/m². So the half of it around that boundary was held, which can leave the work a few per cent high. ", "r²SCAN": 3.42, "PBEsol": 3.59, "RPBE": 2.78}, {"member": "RhAl", "r²SCAN": 3.16, "PBEsol": 3.36, "RPBE": 2.56}, {"member": "RuAl", "r²SCAN": 4.24, "PBEsol": 4.57, "RPBE": 3.64}]}, {"quantity": "the excess volume, in Å³/Å²", "methods_and_checks": [{"for": ["CoAl"], "about": "DFT at 0 K in the DFT code, on the lowest form that a search with potentials found, but for any that was set aside. The boundary has the crystal's own composition. The parted faces keep the boundary's repeat, with no larger reconstruction, and may keep part of the boundary. A larger repeat or a further search may find a weaker cut. Our energies of conducting compounds' boundaries have no lab check, as we found no usable measurement."}, {"for": ["IrAl", "NiAl", "RhAl", "RuAl"], "about": "DFT at 0 K in the DFT code, on the lowest form that a search with potentials found, but for any that was set aside. r²SCAN relaxed it, and PBEsol and RPBE are single points, scaled to their own bulk volumes. The boundary has the crystal's own composition. The parted faces keep the boundary's repeat, with no larger reconstruction, and may keep part of the boundary. A larger repeat or a further search may find a weaker cut. Our energies of conducting compounds' boundaries have no lab check, as we found no usable measurement."}], "members": [{"member": "CoAl"}, {"member": "IrAl", "r²SCAN": 0.43}, {"member": "NiAl", "note": "With all its atoms free, the cleaved cell's thin grains or its second boundary changed, and r²SCAN's work of separation was 3.40 J/m². So the half of it around that boundary was held, which can leave the work a few per cent high. ", "r²SCAN": 0.29}, {"member": "RhAl", "r²SCAN": 0.42}, {"member": "RuAl", "r²SCAN": 0.26}]}]}